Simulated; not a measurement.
{"property": "cleavage with guests", "host": "Ru", "host_structure": "hcp", "plane": "(0 0 0 1)", "guest": "H between sites", "coverage": "31.58 per nm², which is 2 in 1 of the plane's own cells", "series": ["The cleavage of hcp Ru on (0 0 0 1), with guests between sites, 2 in 1 cell", "The cleavage of hcp Ru on (0 0 0 1), with H between sites"], "definition": "The guests lie in an ordered sheet at the cut. The work of separation is the energy to part the crystal at a cut, per unit area, and so is the sum of the two new faces' energies. The rigid one moves the two sides apart with no atom relaxed, and the traction is its slope with the opening. The relaxed work's change for each guest is the guest's energy on the new face less that in the crystal, which is the segregation energy in Rice and Wang's theory of embrittlement. A negative one weakens the crystal. The number of guests is fixed, as in a fast fracture, and every cell is neutral. The relaxed work takes them from their lowest form in the crystal to their lowest on a face, and the rigid one parts the crystal as it has relaxed around them. The rigid values are those of one cut. The cut one layer further along, or one that leaves the guests on the other half, can be weaker. Other defects of the same atoms in the crystal, such as a guest on a host atom's site, with that atom pushed out, weren't searched, and may be lower. The z axis is the plane's normal, so a slab's upper face is (0 0 0 1).", "method": "r²SCAN in VASP 6.6.1 (a patched build), on 8 sites that are 17.0 Å thick, in a cell of 2.70 × 2.70 Å at 60°, with about 12.5 Å of vacuum once they're apart. The learned potential PET-MAD ranked the plane's cuts, of which r²SCAN's lowest was taken, and searched the clean faces for a reconstruction in this cell. It then relaxed the guest from a grid over the faces and from just under them, with the second on either face or in a molecule, and from the crystal's empty spheres near the cut, in 308 relaxations. r²SCAN relaxed the lowest forms, and every value and structure here is DFT's. In the crystal the plane's lattice and the cell's lean were held, and its height relaxed on the coarser mesh, so the traction at no opening isn't quite zero. The guest was given no moment of its own in its relaxations. In the guest's relaxations, the host's own atoms were given moments only on a face whose clean form has some. Proposed forms in which a layer peels off, or a whole dense plane of a clean face slides onto other sites, were left out, since in a metastable crystal they begin another phase. The slab's middle, with 2 of its atoms, was held as in the crystal. The rest was relaxed on 100 k-points, and the energy is on 289 k-points, with Methfessel–Paxton smearing of 0.16 eV and, where its faces differ, a dipole correction. A relaxation had that only if the slab has a gap and its two vacuum levels differ by over 1 eV. The closed cell has the same points in the plane, and its cut was opened by lengthening its third vector, with fewer points along that as it opens, which can move the curve's tail by up to 3% of the work. All values are from plane waves to 600 eV and the PAW datasets Ru_sv_GW and H_GW. Stresses were corrected for the basis's Pulay stress. Moments, parallel on each face, were tried on any d elements among the atoms that lose bonds. A magnetic state is given if it's over 4 meV lower, so where moments are just setting in, a traction can be too high by a few per cent of the peak. PBEsol, RPBE and r²SCAN+rVV10 repeated the key energies, and the traction at r²SCAN's peak, as single points on its structures, strained to their own lattices, but for r²SCAN+rVV10, which is on r²SCAN's. The other functionals had the starting moments of r²SCAN's magnetic states, and tried no others. Bader's charges are from critic2. Neighbours are listed out to 3.22 Å, or to 1.22 times the nearest one's distance if that is more, and gaps are those on the k-mesh. There is no spin–orbit coupling, zero-point motion or temperature.", "known_errors": "On the cases calculated so far, the main method passed its check against published measurements, most of them taken from abstracts or at second hand: against hydrogen's measured heats of adsorption on metals, less those of solution, the sign was right in 16 of 16. The size was off by 27% (0.19 eV) at the median of 16, and typically 1.3 times the measured one, and the order was right in 96% of the pairs whose measurements differ by over 30%. In a few tests, a finer k-mesh, a thicker slab or single points in a second code, our DFT code, moved a guest's change in the relaxed work by about 0.01 eV, or under 1% of its cell's work. A harder search of 9 random cases moved none by over 0.01 eV. Those forms are included, but a face, or a guest on a site, may have a lower one too. The changes in the rigid work and the traction depend far more on the guest's form, and on how it lies to the cut: with N in AlN, two equally low forms give the first as 0.0 and −1.0 eV. ", "change_in_the_relaxed_work_eV_per_guest": {"r2SCAN": -0.97, "PBEsol": -0.91, "RPBE": -0.89, "r2SCAN+rVV10": -0.97}, "agreement_on_that_change": "The methods agree on the sign. They span 0.08 eV, or 9% of their mean size.", "change_in_the_relaxed_work_percent": {"r2SCAN": -87.0, "PBEsol": -77.2, "RPBE": -92.0, "r2SCAN+rVV10": -76.1}, "change_in_the_rigid_work_eV_per_guest": {"r2SCAN": -0.43, "PBEsol": -0.4, "RPBE": -0.38, "r2SCAN+rVV10": -0.43}, "change_in_the_peak_traction_percent": {"r2SCAN": -21.6, "PBEsol": -18.6, "RPBE": -19.0, "r2SCAN+rVV10": -20.9}, "agreement_on_the_traction's_change": "The methods agree on the sign. They span 3 percentage points, or 15% of their mean size.", "relaxed_work_of_separation_J_per_m2": {"with_guests": {"r2SCAN": 0.731, "PBEsol": 1.369, "RPBE": 0.384, "r2SCAN+rVV10": 1.538}, "clean": {"r2SCAN": 5.63, "PBEsol": 6.02, "RPBE": 4.78, "r2SCAN+rVV10": 6.42}}, "peak_traction_GPa": {"with_guests": {"r2SCAN": 30.3, "PBEsol": 33.5, "RPBE": 27.6, "r2SCAN+rVV10": 32.5}, "clean": {"r2SCAN": 38.7, "PBEsol": 41.2, "RPBE": 34.1, "r2SCAN+rVV10": 41.1}}, "cut": {"bonds_broken_in_the_cell": "3 Ru–Ru of 2.64 Å", "outermost_atoms": "1 Ru on both faces", "gap_between_its_atomic_planes_ang": 2.13}, "perfect_crystal_r2SCAN": {"space_group": "P6_3/mmc (194)", "conventional_cell_to_which_the_indices_refer": {"a_ang": 2.704, "c_ang": 4.26, "gamma": 120.0}, "atoms": [{"element": "Ru", "neighbours_ang": "6 Ru at 2.641, 6 Ru at 2.704", "bader_charge_e": 0.0}]}, "guest_in_the_crystal_r2SCAN": {"guests": [{"distance_from_the_cut's_middle_ang": 0.01, "neighbours_ang": "6 Ru at 1.957, 1 H at 2.369, 6 H at 2.704", "bader_charge_e": -0.19}, {"distance_from_the_cut's_middle_ang": 2.36, "neighbours_ang": "6 Ru at 1.957, 1 H at 2.369, 6 H at 2.704", "bader_charge_e": -0.19}], "expansion_along_the_normal_on_the_coarser_mesh_ang": 0.38, "that_on_the_finer_mesh_estimated_from_its_remaining_stress_ang": 0.44, "starts_on_the_coarser_mesh": [{"start": "one of the search's", "ended": "as the one given"}, {"start": "one of the search's", "energy_eV": 0.5, "guests": [{"distance_from_the_cut's_middle_ang": 0.68, "neighbours_ang": "3 Ru at 1.767, 3 H at 1.938, 3 Ru at 2.688, 6 H at 2.704"}, {"distance_from_the_cut's_middle_ang": 0.47, "neighbours_ang": "3 Ru at 1.876, 3 H at 1.938, 1 Ru at 1.975, 6 H at 2.704, 1 Ru at 3.142"}]}, {"start": "a shake of the best", "energy_eV": 0.0}], "structure": {"cell_ang": [[2.704, 0.0, 0.0], [1.352, 2.342, 0.0], [0.0, 0.0, 17.422]], "atoms_ang": ["Ru -1.406 -0.839 1.039", "Ru -1.406 0.722 3.397", "Ru -1.406 -0.839 5.510", "Ru -1.406 0.722 7.619", "Ru -1.406 -0.839 9.750", "Ru -1.406 0.722 11.881", "Ru -1.406 -0.839 13.991", "Ru -1.406 0.722 16.103", "H 4.002 2.284 -0.145", "H 1.298 2.284 2.223"]}}, "guest_on_a_face_r2SCAN": {"guests": [{"face": "upper", "height_over_the_host's_outermost_atom_ang": 1.04, "neighbours_ang": "3 Ru at 1.875, 6 H at 2.704", "bader_charge_e": -0.24}, {"face": "lower", "height_over_the_host's_outermost_atom_ang": 1.04, "neighbours_ang": "3 Ru at 1.875, 6 H at 2.704", "bader_charge_e": -0.24}], "work_function_eV": 5.02, "starts_on_the_coarser_mesh": [{"start": "one of the search's", "ended": "as the one given"}, {"start": "a shake of the best", "energy_eV": 0.0}], "structure": {"cell_ang": [[2.704, 0.0, 0.0], [1.352, 2.342, 0.0], [0.0, 0.0, 27.4]], "atoms_ang": ["Ru -1.353 -0.781 6.279", "Ru -1.353 0.780 8.380", "Ru -1.353 -0.781 10.507", "Ru -1.353 0.780 12.641", "Ru -1.353 -0.781 14.771", "Ru -1.353 0.780 16.905", "Ru -1.353 -0.781 19.032", "Ru -1.353 0.780 21.133", "H 1.351 2.342 22.172", "H -0.001 0.000 5.240"]}}, "clean_slab_r2SCAN": {"work_function_eV": 5.0, "largest_move_from_the_crystal's_sites_ang": 0.09}, "rigid_opening_with_guests_r2SCAN": {"columns": ["opening_ang", "energy_J_per_m2", "traction_GPa"], "rows": ["0 | 0.0 | -0.42", "0.25 | 0.367 | 25.2", "0.45 | 0.935 | 30.3", "0.65 | 1.531 | 28.7", "0.9 | 2.178 | 22.8", "1.4 | 2.985 | 10.8", "2.2 | 3.453 | 3.06", "apart | 3.672 | –"]}, "rigid_opening_clean_r2SCAN": {"columns": ["opening_ang", "energy_J_per_m2", "traction_GPa"], "rows": ["0 | 0.0 | 0.31", "0.25 | 0.505 | 33.1", "0.45 | 1.229 | 38.5", "0.5 | 1.42 | 38.7", "0.65 | 1.99 | 37.7", "0.9 | 2.877 | 33.4", "1.4 | 4.244 | 21.6", "2.2 | 5.339 | 7.54", "apart | 5.824 | –"]}, "run_times": ["r²SCAN relaxation of the crystal, in VASP (2 atoms): 491 s on 16 vCPUs (AMD EPYC).", "a search of cuts and their faces on the learned potential PET-MAD (8 atoms): 147 s on 16 vCPUs (AMD EPYC).", "r²SCAN relaxation of a slab, in VASP, 3 runs (8 to 10 atoms): 149 to 353 s each on 16 vCPUs (AMD EPYC, Intel Xeon).", "r²SCAN trial of moments, in VASP (8 atoms): 485 s on 16 vCPUs (AMD EPYC).", "r²SCAN relaxation of a slab, from a shake, in VASP, 2 runs (8 to 10 atoms): 817 to 1,167 s each on 16 vCPUs (AMD EPYC).", "a search of faces in a wider cell on the learned potential PET-MAD (8 atoms): 88 s on 16 vCPUs (AMD EPYC).", "a search of a guest's sites on the learned potential PET-MAD (8 atoms): 53 s on 16 vCPUs (Intel Xeon).", "r²SCAN single point of the closed cell, in VASP, 3 runs (8 to 10 atoms): 177 to 280 s each on 16 vCPUs (AMD EPYC, Intel Xeon).", "r²SCAN single point of a slab, in VASP, 4 runs (8 to 10 atoms): 222 to 582 s each on 16 vCPUs (AMD EPYC, Intel Xeon).", "r²SCAN single point of a partly opened cut, in VASP, 13 runs (8 to 10 atoms): 160 to 285 s each on 16 vCPUs (AMD EPYC, Intel Xeon).", "PBEsol relaxation of the crystal, in VASP (2 atoms): 73 s on 16 vCPUs (AMD EPYC).", "PBEsol single point of the closed cell, in VASP, 2 runs (8 to 10 atoms): 86 to 90 s each on 16 vCPUs (AMD EPYC).", "PBEsol single point of a slab, in VASP, 4 runs (8 to 10 atoms): 94 to 144 s each on 16 vCPUs (AMD EPYC).", "PBEsol single point of a partly opened cut, in VASP, 2 runs (8 to 10 atoms): 64 to 119 s each on 16 vCPUs (AMD EPYC, Intel Xeon).", "RPBE relaxation of the crystal, in VASP (2 atoms): 80 s on 16 vCPUs (AMD EPYC).", "RPBE single point of the closed cell, in VASP, 2 runs (8 to 10 atoms): 89 to 126 s each on 16 vCPUs (AMD EPYC, Intel Xeon).", "RPBE single point of a slab, in VASP, 4 runs (8 to 10 atoms): 90 to 157 s each on 16 vCPUs (AMD EPYC, Intel Xeon).", "RPBE single point of a partly opened cut, in VASP, 2 runs (8 to 10 atoms): 165 to 177 s each on 16 vCPUs (AMD EPYC).", "r²SCAN+rVV10 single point of the closed cell, in VASP, 2 runs (8 to 10 atoms): 193 to 240 s each on 16 vCPUs (AMD EPYC, Intel Xeon).", "r²SCAN+rVV10 single point of a slab, in VASP, 4 runs (8 to 10 atoms): 180 to 377 s each on 16 vCPUs (AMD EPYC).", "r²SCAN+rVV10 single point of a partly opened cut, in VASP, 2 runs (8 to 10 atoms): 198 to 249 s each on 16 vCPUs (AMD EPYC, Intel Xeon).", "a search of a guest's sites in the crystal on the learned potential PET-MAD (8 atoms): 78 s on 16 vCPUs (Intel Xeon).", "r²SCAN relaxation of the crystal with its guest, in VASP, 2 runs (10 atoms): 470 to 490 s each on 16 vCPUs (AMD EPYC).", "r²SCAN relaxation of the crystal with its guest, from a shake, in VASP (10 atoms): 1,539 s on 16 vCPUs (AMD EPYC)."]}